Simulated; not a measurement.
{"formula": "YScIr2Ge4", "space_group": "Immm", "property": "plasma frequency and Fermi velocity", "method": {"name": "r²SCAN", "program": "The DFT code and BoltzTraP2 26.3.1", "known_error": "In our tests on 28 metals, its plasma frequencies missed the measured ones by 13% in the median and were mostly too high, most of all in the magnets Fe and FeSn, at 1.7 and 2.6 times the measured."}, "notes": ["BoltzTraP2 interpolated the bands from 920 irreducible k-points. The sums over the Fermi surface are at 300 K, without spin–orbit coupling. The plasma frequency is Drude's, unscreened. All electrons are taken to have one mean free path λ, which isn't calculated. Correlations that make electrons heavier are left out."], "values": {"plasma_frequency_eV": 3.28, "rms_fermi_velocity_1e5_m_per_s": 5.01, "resistivity_times_mean_free_path_1e-16_ohm_m2": 24.9, "lowest_plasma_frequency_eV": 2.39, "highest_plasma_frequency_eV": 4.54, "resistivity_times_mean_free_path_along_best_axis_1e-16_ohm_m2": 13.5, "resistivity_times_mean_free_path_along_worst_axis_1e-16_ohm_m2": 43.9}, "structure": {"cell": {"a": 4.17, "b": 8.716, "c": 16.069}, "sites": [["Y", "4g", 0, 0.2402, 0], ["Sc", "4i", 0, 0, 0.2053], ["Ir", "8l", 0, 0.2492, 0.3538], ["Ge", "4i", 0, 0, 0.4231], ["Ge", "4j", 0.5, 0, 0.0778], ["Ge", "8l", 0, 0.3488, 0.2048]], "relaxed_in": "r²SCAN", "starting_structure": "a guess, made by putting other elements into another crystal's structure, and relaxing or resizing it with learned potentials"}, "ground_state": {"method": "r²SCAN", "program": "dft", "energy_above_hull_meV_per_atom": 0, "magnetic_order": "none"}, "notes_on_the_results": {"notes": ["The plasma frequency is 4.54 eV along a, 2.46 along b and 2.39 along c, with a root mean square of 3.28. On their own k-mesh, these sums have 0.30 states per eV and atom at the Fermi level.", "The resistivity times λ is 13.5 × 10⁻¹⁶ Ω m² along a, 42.4 along b and 43.9 along c, with a harmonic mean of 24.9."]}, "run_times": {"this_property": ["r²SCAN single point with band energies, 7 runs (16 atoms, 160 k-points): from 13 s (bands at 60 k-points) to 52 s (bands at 920 k-points) on 16 vCPUs (AMD EPYC), summing to 4.3 min.", "BoltzTraP2, band interpolation and Boltzmann transport, 4 runs (16 atoms, 7 bands): from 3 s (60 irreducible k-points) to 7 s (920 irreducible k-points) on 4 vCPUs (Intel Xeon), summing to 17 s.", "Together these used 70 vCPU-minutes."]}}